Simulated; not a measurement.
{"material": "amorphous As₄₃Se₅₇", "family": "chalcogenide glasses", "design": {"Ge": 0, "As": 43, "Sb": 0, "Si": 0, "Ga": 0, "chalcogens": {"Se": 100}}, "nominal_atomic_percent": {"As": 43, "Se": 57.0}, "method": "One small cell of this glass, which a learned potential quenched from the melt. r²SCAN-D3 in the DFT code relaxed the atoms without spin, in a cell whose volume the potential had set, and HSE06 was run on the result. A gap lies between a cell's highest filled and lowest empty levels at Γ. The gap without tail states leaves about four orbitals per hundred atoms out of each band. The formation energy is from the elements' crystals, with no correction. The quench is many orders of magnitude faster than any real melt's, and the glass has no hydrogen or pores, so a deposited film may be denser or lighter. This composition may crystallise or unmix when it is really melted. In tests r²SCAN-D3 lowered the potential's resting cells by 20 to 75 meV/atom, so the potential's structures are approximate.", "check_against_measurements": "None of these values has been checked against measurements.", "atoms_in_the_cell": {"As": 34, "Se": 45}, "shows_crystalline_order": false, "formation_energy_ev_per_atom": -0.016, "r2scan_gap_ev": 0.822, "r2scan_gap_without_tail_states_ev": 1.546, "hse06_gap_ev": 1.28, "hse06_gap_without_tail_states_ev": 2.039, "relaxation": {"converged": true, "steps": 20, "energy_change_ev": -1.628, "largest_force_left_ev_per_angstrom": 0.054}, "structure_from_the_learned_potential": {"cubic_cell_side_angstrom": 13.366, "positions_angstrom": {"As": [[5.468, 7.28, 4.929], [2.106, 1.3, 12.775], [2.394, 6.821, 8.877], [6.099, 6.674, 12.461], [5.24, 6.042, 1.358], [10.427, 2.903, 7.252], [9.676, 10.06, 2.121], [11.488, 12.503, 7.621], [8.513, 1.317, 6.934], [11.675, 8.812, 7.567], [11.082, 3.607, 2.801], [1.774, 10.635, 9.473], [9.269, 8.977, 10.493], [0.489, 3.708, 9.628], [3.209, 7.616, 3.856], [0.93, 4.997, 3.047], [7.401, 3.093, 2.644], [4.315, 5.46, 6.261], [10.851, 1.879, 9.511], [10.567, 5.54, 9.499], [0.462, 6.684, 0.249], [10.22, 7.819, 3.185], [5.016, 9.651, 10.182], [4.862, 2.166, 4.91], [8.632, 0.748, 12.644], [7.505, 10.712, 12.916], [9.382, 9.424, 6.763], [5.275, 3.087, 12.982], [4.736, 10.771, 4.825], [3.119, 12.883, 2.662], [1.385, 0.702, 8.195], [10.285, 0.059, 2.337], [2.496, 12.186, 12.712], [2.85, 12.871, 6.458]], "Se": [[12.475, 4.561, 4.545], [0.098, 4.363, 0.851], [8.017, 10.982, 3.739], [9.066, 7.57, 5.257], [9.742, 12.855, 5.963], [8.211, 8.215, 8.468], [10.656, 12.987, 13.346], [5.243, 9.946, 12.557], [8.397, 6.855, 13.219], [0.605, 11.672, 11.311], [11.414, 11.386, 3.039], [6.56, 1.026, 3.586], [1.338, 11.835, 1.419], [10.477, 3.685, 11.055], [6.042, 10.102, 2.845], [2.067, 2.989, 7.933], [3.043, 1.685, 1.602], [1.838, 0.463, 4.506], [3.575, 4.646, 0.368], [12.677, 10.718, 6.492], [9.159, 3.426, 4.268], [8.936, 4.647, 7.945], [4.886, 0.726, 6.841], [11.498, 7.1, 13.038], [0.327, 7.313, 2.581], [11.458, 9.748, 9.765], [3.928, 11.72, 9.568], [6.349, 4.533, 11.376], [8.229, 6.835, 2.198], [12.558, 5.12, 8.144], [3.887, 8.014, 1.588], [4.703, 6.19, 8.522], [8.227, 11.177, 10.669], [11.37, 9.382, 13.229], [2.767, 8.61, 10.63], [2.547, 9.85, 4.376], [1.844, 5.384, 10.714], [12.873, 0.898, 6.714], [8.673, 0.861, 9.283], [8.92, 2.695, 0.781], [12.169, 1.435, 2.93], [5.422, 9.122, 6.445], [6.874, 12.898, 0.378], [4.005, 1.797, 11.388], [6.166, 3.923, 5.981]]}}, "structure_relaxed_by_dft": {"cubic_cell_side_angstrom": 13.366, "positions_angstrom": {"As": [[5.626, 7.305, 4.903], [1.817, 1.261, 12.658], [2.633, 6.847, 8.98], [6.088, 6.558, 12.354], [5.203, 5.875, 1.219], [10.516, 2.947, 7.505], [9.719, 9.904, 2.093], [11.538, 12.552, 7.776], [8.541, 1.387, 7.297], [11.531, 8.839, 7.575], [11.0, 3.613, 2.854], [2.473, 10.434, 9.261], [9.298, 8.78, 10.509], [0.565, 3.839, 9.295], [3.297, 7.447, 3.904], [0.91, 5.1, 3.006], [7.376, 3.382, 3.115], [4.497, 5.585, 6.361], [10.809, 1.874, 9.786], [10.643, 5.693, 9.648], [0.357, 6.831, 0.305], [10.295, 7.552, 2.987], [5.685, 9.604, 10.483], [4.703, 2.322, 5.137], [8.37, 1.114, 12.822], [7.409, 11.031, 13.167], [9.296, 9.306, 6.578], [4.998, 2.941, 12.79], [4.849, 10.748, 4.754], [3.119, 12.639, 2.397], [1.236, 0.99, 7.79], [10.079, 0.014, 2.476], [2.605, 12.294, 12.5], [2.702, 12.899, 6.357]], "Se": [[12.644, 4.21, 4.524], [0.046, 4.467, 0.822], [8.053, 10.981, 3.806], [9.718, 7.234, 5.309], [9.504, 12.713, 6.474], [8.204, 8.171, 8.452], [10.041, 12.869, 0.066], [5.256, 9.933, 12.831], [8.251, 7.093, 13.267], [1.063, 11.675, 10.767], [11.323, 11.4, 3.106], [6.325, 1.277, 3.66], [1.426, 11.483, 1.094], [10.962, 3.844, 11.164], [6.136, 9.984, 2.856], [1.867, 3.258, 7.321], [2.86, 1.519, 1.445], [1.972, 0.405, 4.234], [3.435, 4.586, 0.284], [12.704, 10.733, 6.682], [9.339, 3.226, 4.562], [9.043, 4.738, 8.18], [4.792, 0.631, 6.842], [11.432, 7.141, 13.064], [0.265, 7.433, 2.661], [11.338, 9.745, 9.838], [4.618, 11.525, 9.473], [6.313, 4.376, 11.341], [8.11, 6.683, 2.272], [12.622, 5.517, 8.204], [3.867, 7.824, 1.586], [4.945, 6.294, 8.584], [7.9, 10.908, 10.7], [11.426, 9.465, 13.276], [2.956, 8.52, 10.707], [2.71, 9.711, 4.307], [2.039, 5.205, 10.621], [12.633, 0.817, 6.409], [8.484, 1.2, 9.725], [8.41, 3.044, 0.947], [12.022, 1.415, 2.518], [5.508, 9.147, 6.415], [6.374, 13.194, 13.257], [3.588, 1.928, 11.111], [6.208, 3.903, 6.178]]}}, "run_times": ["a learned potential's quench at 0.5 K/ps in LAMMPS, 4 melts to a run, 4 runs (400 atoms): 5,788 to 6,072 s each on 4 vCPUs (AMD EPYC).", "a learned potential's quench of 6 small cells in LAMMPS (79 atoms): 266 s on 4 vCPUs (AMD EPYC).", "r²SCAN-D3 relaxation, 6 runs (79 atoms): 131 to 376 s each on 16 vCPUs (AMD EPYC, Intel Xeon).", "r²SCAN-D3 single point, 6 runs (79 atoms): 8 to 22 s each on 16 vCPUs (AMD EPYC, Intel Xeon).", "HSE06 single point, 6 runs (79 atoms): 29 to 71 s each on 16 vCPUs (AMD EPYC, Intel Xeon)."]}